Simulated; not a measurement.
{"formula": "Cm6HfO12", "space_group": "R-3", "property": "band gap", "method": {"name": "HSE06, without phonons or spin–orbit coupling", "program": "dft"}, "notes": ["HSE06 exaggerates a metal's splitting of the spins, and can make a half-metal of one that really has no such gap, or no moments.", "The calculation keeps the crystal's symmetry, so it could miss a gap that needs orbitals or charges to order, or atoms to pair.", "The remaining notes are on the crystal's structure and ground state.", "Nearly all the compounds of Cm from which the hull is built are copies of like elements' compounds, so a missing competing phase is likelier than usual.", "A partly filled 5f shell has several states in r²SCAN, and a calculation can end in one that is up to 0.1 eV per atom above the lowest, with another gap and another ranking of the magnetic orders.", "The ground state's moments on curium are the spins alone, without the orbital moments that spin–orbit coupling brings. The real moments on curium, and their order, may be quite different, or they may vanish.", "r²SCAN can choose the wrong magnetic order in a metal."], "caution": "Some of these results are doubtful; see the notes after them.", "values": {"band_gap_eV": 0.0, "gap_of_one_spin_eV": 5.61}, "structure": {"cell": {"a": 10.041, "c": 9.568}, "sites": [["Cm", "18f", 0.0497, 0.2597, 0.6544], ["Hf", "3a", 0, 0, 0], ["O", "18f", 0.0355, 0.2226, 0.3998], ["O", "18f", 0.0393, 0.1986, 0.8915]], "relaxed_in": "r²SCAN", "starting_structure": "a guess, made by putting other elements into another crystal's structure, with its cell estimated from like compounds, by learned potentials and a fit to DFT's volumes"}, "ground_state": {"method": "r²SCAN", "program": "dft", "energy_above_hull_meV_per_atom": 0, "band_gap_eV": 0.0, "band_gap_with_spin_orbit_eV": 0.0, "magnetic_order": "ferromagnetic"}, "notes_on_the_results": {"notes": ["It is a half-metal in HSE06: the minority spin has a gap of 5.61 eV, with the Fermi level about 1.6 eV above the gap's lower edge.", "In r²SCAN it is a half-metal too.", "The remaining notes are on the crystal's structure and ground state.", "r²SCAN puts the filled 5f levels of curium too high and the empty ones too low, which can close a gap, and then makes its magnetic order unreliable. Such salts are usually insulators, so the real crystal may well have a gap.", "Spin–orbit coupling takes the ground state's density of states at the Fermi level from 0.35 to 0.47 per eV per atom."], "on_the_method": {"known_error": "In our tests HSE06 and r²SCAN disagreed on which magnets are half-metals, as on Co₂MnSi and Co₂FeSi, and we have no test of one spin's gap against measurement."}}, "run_times": {"this_property": ["HSE06 single point with band energies (19 atoms, 4×4×4 k-mesh, bands at 4 k-points, spin-polarised): 6.8 min on 16 vCPUs (Intel Xeon).", "HSE06 single point with band energies (19 atoms, 4×4×4 k-mesh, bands at 4 k-points, spin-polarised): 4.5 min on 32 vCPUs (Intel Xeon).", "PBEsol+U single point, 3 runs (19 atoms, 3×3×3 k-mesh, spin-polarised): 15 to 20 s each on 4 vCPUs (Intel Xeon), summing to 53 s.", "PBEsol+U search for the lowest filling of the orbitals (19 atoms, 3×3×3 k-mesh, spin-polarised, light settings): 13 s on 4 vCPUs (Intel Xeon).", "Together these used 4.3 vCPU-hours."]}}